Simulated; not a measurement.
{"material": "F-43m BAs(110) on Fm-3m PrN(100)", "family": "junctions of semiconductors and insulators", "design": {"substrate": "PrN", "film": "BAs", "fit": 1}, "method": "One abrupt interface between two stoichiometric slabs in vacuum, at 0 K, with the film strained to the substrate. Indices are on the axes of each space group's standard setting. Each crystal was relaxed beforehand in r²SCAN+rVV10 in VASP. The learned potential PET-MAD ranked its faces and endings, and with D3 chose the arrangement, and but for magnetic metals and some other magnets set the film's thinning and inner displacements and each slab's far face, which DFT holds as they are. r²SCAN+rVV10 in our DFT code (PAW, 480 eV, dipole correction) relaxed up to 6 Å on each side of the interface, and the same atoms of each slab alone, for up to three pairs of endings. The values are those of the pair with the highest work of separation less the cost of its two cuts, which is the potential's less what the bare slabs gain in DFT. Band edges are those of the unstrained bulk crystals in HSE06, plus any spin–orbit shift from r²SCAN in VASP, lined up by the atoms' potentials in each slab's middle, and followed to the interface along any field there.", "check_against_measurements": {"summary": "The valence offsets were compared with published measurements on 103 pairs, whatever face was measured, and the conduction offsets on 40, many of them derived from measured gaps. They were 0.91 and 0.93 eV off (root mean square). Half of the valence offsets were within 0.38 eV, but 19 missed by over 1 eV, and the worst by 3.9 eV. Sorted afterwards, those with a face that is said to be made neutral by a partly filled plane, or with a warning of a field, did no better than predicting no change, and those with a gap of over 6 eV were about 1.2 eV off. The work and the dipole are unchecked. About a fifth of the library was added after this comparison: most of its magnets, ordered alloys and semimetals, every crystal of over 24 atoms, and those with Pr, Nd or a noble gas.", "properties": {"valence offset": {"bar": "missed, with a mean error in a change of 0.92 eV, against a bar of 0.35 and 1.76 for predicting no change", "least_change_taken_as_resolved": "0.95 eV"}, "conduction offset": {"bar": "missed, with a mean error in a change of 0.70 eV, against a bar of 0.35 and 1.42 for predicting no change", "least_change_taken_as_resolved": "0.95 eV"}}}, "known_limit": "Our DFT code often warns that a k-mesh, which is shifted off Γ, lacks the crystal's symmetry. For 107 bulk crystals with that warning, the HSE06 gaps were within 0.1 eV of VASP's. Its effect on the slabs is untested.", "warnings": ["The 4f electrons of Pr are held in the core, as for a trivalent atom, by pslibrary's PAW files with an added f projector that was set by agreement with VASP.", "In real PrN, 4f levels can lie inside this gap, which may then be narrower, and neither code has them.", "Nothing tests how far the two crystals would react in time, or whether this interface could be grown. Other faces, endings or oxygen contents can give very different values."], "caution": "Some of these results are doubtful; see the notes after them.", "substrate": {"formula": "PrN", "space_group": "Fm-3m", "lattice_lengths_A": [5.202, 5.202, 5.202], "face": "(100)", "cells_in_the_ending": 1, "outer_planes_before_relaxing": "PrN, PrN at 2.6 Å", "on_the_relaxed_bare_face": "each element's outermost atom lies at a depth of 0.0 Å for Pr and 0.1 Å for N", "hse06_gap_eV": 0.42, "r2scan_rvv10_gap_without_spin_orbit_coupling_eV": 0.06, "spin_orbit_coupling_included": true, "bare_ionisation_energy_eV": 3.57, "bare_electron_affinity_eV": 3.15}, "film": {"formula": "BAs", "space_group": "F-43m", "lattice_lengths_A": [4.78, 4.78, 4.78], "face": "(110)", "cells_in_the_ending": 1, "outer_planes_before_relaxing": "BAs, BAs at 1.7 Å", "on_the_relaxed_bare_face": "each element's outermost atom lies at a depth of 0.0 Å for As and 0.5 Å for B", "note": "The lattice lengths are the unstrained crystal's, and the bare levels the strained film's.", "hse06_gap_eV": 1.75, "r2scan_rvv10_gap_without_spin_orbit_coupling_eV": 1.34, "spin_orbit_coupling_included": true, "bare_ionisation_energy_eV": 5.47, "bare_electron_affinity_eV": 3.71}, "fit": "5 cells of BAs(110) on 6 of PrN(100), with [1-11] along [01-3], in 81.2 Å² and 248 atoms; the film is strained by +3.2% and −2.7% in the plane and −0.4% along its normal", "values": {"valence_offset_eV": -0.65, "conduction_offset_eV": 0.69, "work_of_separation_J_per_m2": 0.56, "shortest_distance_across_A": 3.11, "interface_dipole_eV": 1.25, "alignment": "straddling (type I), with the lower conduction edge in PrN and the higher valence edge in PrN"}, "standard_errors": {}, "definitions": {"valence_offset_eV": "The film's valence edge less the substrate's.", "conduction_offset_eV": "The film's conduction edge less the substrate's.", "work_of_separation_J_per_m2": "The energy to part the interface into two relaxed slabs, with the film still strained.", "shortest_distance_across_A": "The shortest distance between an atom of the substrate and one of the film.", "interface_dipole_eV": "How far joining raises the film's levels against the substrate's, from where a common vacuum level puts them."}, "search": ["the learned potential PET-MAD, with D3's dispersion, relaxed 32 placings, and has a work of separation of 0.91 J/m² for this one", "PrN ends, before relaxing and in one cell of its face, in PrN, PrN at 2.6 Å", "BAs ends, before relaxing and in one cell of its face, in BAs, BAs at 1.7 Å", "the potential has no spin, and was given La in place of Pr"], "other_endings": [], "bonding": "shortest distance across 3.11 Å (As–Pr, the film's atom first); contacts within 1.17 times their covalent radii and 0.7 Å of both atoms' shortest: As–Pr 8.6 per nm² at 3.11–3.75 Å", "structure": {"cell_A": [[3.679, 7.357, 0.0], [-7.357, 7.357, 0.0], [0.0, 0.0, 60.48]], "symbols": "Pr N Pr N Pr N Pr N Pr N Pr N Pr N Pr N Pr N Pr N Pr N Pr N Pr N Pr N Pr N Pr N Pr N Pr N Pr N Pr N Pr N Pr N Pr N Pr N Pr N Pr N Pr N Pr N Pr N Pr N Pr N Pr N Pr N Pr N Pr N Pr N Pr N Pr N Pr N Pr N Pr N Pr N Pr N Pr N Pr N Pr N Pr N Pr N Pr N Pr N Pr N Pr N Pr N Pr N B As B As B As B As B As B As B As B As B As B As B As B As B As B As B As B As B As B As B As B As B As B As B As B As B As B As B As B As B As B As B As B As B As B As B As B As B As B As B As B As B As B As B As B As B As B As B As B As B As B As B As B As B As B As B As B As B As B As B As B As B As B As B As B As B As B As B As B As B As B As", "substrate_atoms": 108, "positions_from_the_learned_potential_A": [[-3.68, 3.68, 7.31], [-1.84, 5.51, 7.42], [-1.84, 5.52, 9.87], [-0.0, 11.04, 9.78], [-0.0, 7.36, 12.51], [-1.84, 5.52, 12.51], [-1.84, 5.52, 15.11], [-3.68, 7.36, 15.11], [-0.0, 11.04, 17.71], [-1.84, 5.52, 17.71], [-1.84, 5.52, 20.31], [-0.0, 3.68, 20.31], [-0.0, 11.04, 22.91], [-1.84, 5.52, 22.91], [-1.84, 5.53, 25.56], [-3.67, 3.68, 25.53], [-3.68, 3.7, 28.11], [-1.93, 5.63, 27.95], [-3.68, 7.36, 7.31], [-1.84, 9.19, 7.42], [-1.84, 9.2, 9.87], [-3.68, 7.36, 9.78], [-0.0, 11.04, 12.51], [-1.84, 9.2, 12.51], [-1.84, 9.2, 15.11], [-3.68, 11.04, 15.11], [-3.68, 7.36, 17.71], [-1.84, 9.2, 17.71], [-1.84, 9.2, 20.31], [-0.0, 7.36, 20.31], [-3.68, 7.36, 22.91], [-1.84, 9.2, 22.91], [-1.85, 9.18, 25.54], [-3.7, 7.37, 25.54], [-3.69, 7.37, 28.29], [-1.77, 9.18, 27.91], [-3.68, 11.04, 7.31], [-1.84, 12.87, 7.42], [-5.52, 5.52, 9.87], [-3.68, 11.04, 9.78], [-3.68, 7.36, 12.51], [-1.84, 12.88, 12.51], [-1.84, 12.88, 15.11], [-3.68, 14.71, 15.11], [-3.68, 11.04, 17.71], [-1.84, 12.88, 17.71], [-1.84, 12.88, 20.31], [-0.0, 11.04, 20.31], [-3.68, 11.04, 22.91], [-1.84, 12.88, 22.91], [-5.52, 5.53, 25.56], [-3.67, 11.03, 25.58], [-3.67, 11.03, 28.17], [-1.83, 12.84, 27.97], [-7.36, 7.36, 7.31], [-5.52, 9.19, 7.42], [-5.52, 9.2, 9.87], [3.68, 7.36, 9.78], [-3.68, 11.04, 12.51], [-5.52, 9.2, 12.51], [-5.52, 9.2, 15.11], [-0.0, 3.68, 15.11], [0.0, 0.0, 17.71], [-5.52, 9.2, 17.71], [-5.52, 9.2, 20.31], [-3.68, 7.36, 20.31], [0.0, 0.0, 22.91], [-5.52, 9.2, 22.91], [-5.52, 9.18, 25.56], [-3.68, 14.7, 25.57], [3.65, 7.31, 28.21], [-5.5, 9.27, 27.96], [0.0, 3.68, 7.31], [1.84, 5.51, 7.42], [1.84, 5.52, 9.87], [-0.0, 3.68, 9.78], [3.68, 7.36, 12.51], [1.84, 5.52, 12.51], [1.84, 5.52, 15.11], [0.0, 7.36, 15.11], [0.0, 3.68, 17.71], [1.84, 5.52, 17.71], [1.84, 5.52, 20.31], [-3.68, 11.04, 20.31], [0.0, 3.68, 22.91], [1.84, 5.52, 22.91], [1.83, 5.51, 25.55], [-0.02, 3.67, 25.55], [0.04, 3.63, 28.2], [1.8, 5.45, 27.91], [0.0, 7.36, 7.31], [1.84, 9.19, 7.42], [-1.84, 1.84, 9.87], [-0.0, 7.36, 9.78], [-0.0, 3.68, 12.51], [1.84, 9.2, 12.51], [1.84, 9.2, 15.11], [-0.0, 11.04, 15.11], [0.0, 7.36, 17.71], [1.84, 9.2, 17.71], [1.84, 9.2, 20.31], [-3.68, 14.71, 20.31], [0.0, 7.36, 22.91], [1.84, 9.2, 22.91], [1.85, 9.18, 25.56], [0.01, 7.35, 25.58], [-0.02, 7.37, 28.2], [-1.77, 1.78, 27.97], [-5.33, 6.58, 52.65], [-3.4, 6.39, 53.17], [-5.08, 9.76, 51.38], [-6.02, 7.94, 51.37], [-5.45, 6.81, 49.68], [-3.42, 6.44, 49.69], [-2.88, 5.34, 48.01], [-6.0, 7.91, 48.01], [-5.45, 6.82, 46.33], [-3.42, 6.44, 46.33], [-2.88, 5.34, 44.64], [-6.0, 7.91, 44.64], [-5.45, 6.82, 42.96], [-3.42, 6.44, 42.96], [-5.08, 9.76, 41.27], [-6.0, 7.91, 41.27], [-5.45, 6.82, 39.59], [-3.42, 6.44, 39.59], [-2.88, 5.34, 37.91], [-6.0, 7.91, 37.91], [-5.45, 6.82, 36.22], [-3.42, 6.44, 36.22], [-2.87, 5.34, 34.55], [-5.99, 7.9, 34.54], [-5.45, 6.8, 32.86], [-3.44, 6.47, 32.84], [-2.77, 5.13, 31.53], [-5.98, 7.9, 31.1], [-0.18, 3.64, 52.65], [-5.61, 10.81, 53.17], [0.07, 6.81, 51.38], [-0.87, 5.0, 51.37], [-0.3, 3.87, 49.68], [1.73, 3.49, 49.69], [-5.08, 9.76, 48.01], [-0.85, 4.97, 48.01], [-0.3, 3.87, 46.33], [1.73, 3.5, 46.33], [-5.08, 9.76, 44.64], [-0.85, 4.97, 44.64], [-0.3, 3.87, 42.96], [1.73, 3.5, 42.96], [0.07, 6.82, 41.27], [-0.85, 4.97, 41.27], [-0.3, 3.87, 39.59], [1.73, 3.5, 39.59], [-5.08, 9.76, 37.91], [-0.85, 4.97, 37.91], [-0.3, 3.87, 36.22], [1.73, 3.5, 36.22], [-5.08, 9.75, 34.55], [-0.85, 4.97, 34.55], [-0.3, 3.88, 32.88], [1.7, 3.54, 32.85], [-4.99, 9.57, 31.55], [-0.83, 4.93, 31.08], [-2.39, 8.05, 52.65], [-0.46, 7.86, 53.17], [-2.14, 11.23, 51.38], [-3.07, 9.42, 51.37], [-2.51, 8.28, 49.68], [-0.48, 7.91, 49.69], [0.07, 6.82, 48.01], [-3.06, 9.38, 48.01], [-2.51, 8.29, 46.33], [-0.48, 7.91, 46.33], [0.07, 6.82, 44.64], [-3.06, 9.38, 44.64], [-2.51, 8.29, 42.96], [-0.48, 7.91, 42.96], [-2.14, 11.23, 41.27], [-3.06, 9.38, 41.27], [-2.51, 8.29, 39.59], [-0.48, 7.91, 39.59], [0.07, 6.82, 37.91], [-3.06, 9.38, 37.91], [-2.51, 8.29, 36.22], [-0.48, 7.91, 36.22], [0.07, 6.81, 34.56], [-3.05, 9.38, 34.54], [-2.5, 8.28, 32.87], [-0.49, 7.93, 32.86], [0.19, 6.6, 31.52], [-3.07, 9.34, 31.08], [-4.6, 12.46, 52.65], [-2.66, 12.28, 53.17], [-0.67, 0.93, 51.38], [2.08, 6.47, 51.37], [2.64, 5.34, 49.68], [-2.68, 12.32, 49.69], [-2.14, 11.23, 48.01], [2.09, 6.44, 48.01], [2.64, 5.34, 46.33], [-2.69, 12.33, 46.33], [-2.14, 11.23, 44.64], [2.09, 6.44, 44.64], [2.64, 5.34, 42.96], [-2.69, 12.33, 42.96], [-0.67, 0.93, 41.27], [2.09, 6.44, 41.27], [2.64, 5.34, 39.59], [-2.69, 12.33, 39.59], [-2.14, 11.23, 37.91], [2.09, 6.44, 37.91], [2.64, 5.34, 36.22], [-2.69, 12.33, 36.22], [-2.14, 11.22, 34.55], [2.1, 6.44, 34.55], [2.65, 5.34, 32.87], [-2.71, 12.35, 32.85], [-2.05, 11.01, 31.53], [2.13, 6.43, 31.08], [0.56, 9.52, 52.65], [-1.19, 1.98, 53.17], [-2.88, 5.34, 51.38], [-0.13, 10.89, 51.37], [0.44, 9.75, 49.68], [-1.21, 2.02, 49.69], [-0.67, 0.93, 48.01], [-0.11, 10.85, 48.01], [0.43, 9.76, 46.33], [-1.22, 2.02, 46.33], [-0.67, 0.93, 44.64], [-0.11, 10.85, 44.64], [0.43, 9.76, 42.96], [-1.22, 2.02, 42.96], [-2.88, 5.34, 41.27], [-0.11, 10.85, 41.27], [0.43, 9.76, 39.59], [-1.22, 2.02, 39.59], [-0.67, 0.93, 37.91], [-0.11, 10.85, 37.91], [0.43, 9.76, 36.22], [-1.22, 2.02, 36.22], [-0.66, 0.92, 34.56], [-0.11, 10.85, 34.55], [0.45, 9.73, 32.89], [-1.22, 2.06, 32.87], [-0.56, 0.74, 31.55], [-0.1, 10.8, 31.17]], "relaxed_positions_A": [[-3.68, 3.68, 7.31], [-1.84, 5.51, 7.42], [-1.84, 5.52, 9.87], [-0.0, 11.04, 9.78], [0.0, 7.36, 12.51], [-1.84, 5.52, 12.51], [-1.84, 5.52, 15.11], [-3.68, 7.36, 15.11], [0.0, 11.04, 17.71], [-1.84, 5.52, 17.71], [-1.84, 5.52, 20.31], [0.0, 3.68, 20.31], [0.0, 11.04, 22.91], [-1.84, 5.52, 22.91], [-1.84, 5.51, 25.53], [-3.67, 3.68, 25.52], [-3.7, 3.69, 28.04], [-1.93, 5.59, 27.95], [-3.68, 7.36, 7.31], [-1.84, 9.19, 7.42], [-1.84, 9.2, 9.87], [-3.68, 7.36, 9.78], [0.0, 11.04, 12.51], [-1.84, 9.2, 12.51], [-1.84, 9.2, 15.11], [-3.68, 11.04, 15.11], [-3.68, 7.36, 17.71], [-1.84, 9.2, 17.71], [-1.84, 9.2, 20.31], [0.0, 7.36, 20.31], [-3.68, 7.36, 22.91], [-1.84, 9.2, 22.91], [-1.85, 9.19, 25.52], [-3.7, 7.36, 25.57], [-3.68, 7.36, 28.14], [-1.79, 9.18, 27.9], [-3.68, 11.04, 7.31], [-1.84, 12.87, 7.42], [-5.52, 5.52, 9.87], [-3.68, 11.04, 9.78], [-3.68, 7.36, 12.51], [-1.84, 12.88, 12.51], [-1.84, 12.88, 15.11], [-3.68, 14.71, 15.11], [-3.68, 11.04, 17.71], [-1.84, 12.88, 17.71], [-1.84, 12.88, 20.31], [0.0, 11.04, 20.31], [-3.68, 11.04, 22.91], [-1.84, 12.88, 22.91], [-5.52, 5.53, 25.52], [-3.68, 11.03, 25.56], [-3.68, 11.04, 28.07], [-1.84, 12.83, 27.94], [-7.36, 7.36, 7.31], [-5.52, 9.19, 7.42], [-5.52, 9.2, 9.87], [3.68, 7.36, 9.78], [-3.68, 11.04, 12.51], [-5.52, 9.2, 12.51], [-5.52, 9.2, 15.11], [0.0, 3.68, 15.11], [0.0, 0.0, 17.71], [-5.52, 9.2, 17.71], [-5.52, 9.2, 20.31], [-3.68, 7.36, 20.31], [0.0, 0.0, 22.91], [-5.52, 9.2, 22.91], [-5.52, 9.18, 25.54], [-3.67, 14.71, 25.55], [3.65, 7.33, 28.11], [-5.53, 9.27, 27.95], [0.0, 3.68, 7.31], [1.84, 5.51, 7.42], [1.84, 5.52, 9.87], [-0.0, 3.68, 9.78], [3.68, 7.36, 12.51], [1.84, 5.52, 12.51], [1.84, 5.52, 15.11], [0.0, 7.36, 15.11], [0.0, 3.68, 17.71], [1.84, 5.52, 17.71], [1.84, 5.52, 20.31], [-3.68, 11.04, 20.31], [0.0, 3.68, 22.91], [1.84, 5.52, 22.91], [1.83, 5.51, 25.52], [-0.02, 3.68, 25.55], [0.02, 3.65, 28.11], [1.83, 5.48, 27.9], [0.0, 7.36, 7.31], [1.84, 9.19, 7.42], [-1.84, 1.84, 9.87], [-0.0, 7.36, 9.78], [0.0, 3.68, 12.51], [1.84, 9.2, 12.51], [1.84, 9.2, 15.11], [0.0, 11.04, 15.11], [0.0, 7.36, 17.71], [1.84, 9.2, 17.71], [1.84, 9.2, 20.31], [-3.68, 14.71, 20.31], [0.0, 7.36, 22.91], [1.84, 9.2, 22.91], [1.84, 9.19, 25.53], [-0.0, 7.35, 25.58], [-0.01, 7.37, 28.08], [-1.78, 1.79, 27.94], [-5.32, 6.6, 52.64], [-3.39, 6.41, 53.17], [-5.07, 9.77, 51.37], [-6.01, 7.96, 51.37], [-5.44, 6.83, 49.67], [-3.41, 6.45, 49.68], [-2.87, 5.36, 48.0], [-5.99, 7.93, 48.0], [-5.44, 6.83, 46.32], [-3.41, 6.46, 46.32], [-2.87, 5.36, 44.64], [-5.99, 7.93, 44.64], [-5.44, 6.83, 42.95], [-3.41, 6.46, 42.95], [-5.07, 9.78, 41.27], [-5.99, 7.93, 41.27], [-5.44, 6.83, 39.59], [-3.41, 6.46, 39.58], [-2.87, 5.36, 37.9], [-5.99, 7.93, 37.9], [-5.44, 6.83, 36.22], [-3.41, 6.46, 36.22], [-2.86, 5.35, 34.54], [-5.99, 7.92, 34.53], [-5.44, 6.82, 32.85], [-3.42, 6.48, 32.84], [-2.74, 5.14, 31.51], [-5.96, 7.88, 31.08], [-0.17, 3.65, 52.64], [-5.6, 10.82, 53.17], [0.08, 6.83, 51.37], [-0.86, 5.02, 51.37], [-0.29, 3.88, 49.67], [1.74, 3.51, 49.68], [-5.07, 9.78, 48.0], [-0.84, 4.98, 48.0], [-0.29, 3.89, 46.32], [1.74, 3.51, 46.32], [-5.07, 9.78, 44.64], [-0.84, 4.98, 44.64], [-0.29, 3.89, 42.95], [1.74, 3.51, 42.95], [0.08, 6.83, 41.27], [-0.84, 4.98, 41.27], [-0.29, 3.89, 39.59], [1.74, 3.51, 39.58], [-5.07, 9.78, 37.9], [-0.84, 4.98, 37.9], [-0.29, 3.89, 36.22], [1.74, 3.51, 36.22], [-5.07, 9.76, 34.54], [-0.84, 4.99, 34.54], [-0.28, 3.9, 32.88], [1.72, 3.54, 32.86], [-4.97, 9.56, 31.54], [-0.8, 4.93, 31.06], [-2.38, 8.07, 52.64], [-0.45, 7.88, 53.17], [-2.13, 11.24, 51.37], [-3.06, 9.43, 51.37], [-2.5, 8.3, 49.67], [-0.47, 7.92, 49.68], [0.08, 6.83, 48.0], [-3.05, 9.4, 48.0], [-2.5, 8.3, 46.32], [-0.47, 7.93, 46.32], [0.08, 6.83, 44.64], [-3.05, 9.4, 44.64], [-2.5, 8.3, 42.95], [-0.47, 7.93, 42.95], [-2.13, 11.25, 41.27], [-3.05, 9.4, 41.27], [-2.5, 8.3, 39.59], [-0.47, 7.93, 39.58], [0.08, 6.83, 37.9], [-3.05, 9.4, 37.9], [-2.5, 8.3, 36.22], [-0.47, 7.93, 36.22], [0.08, 6.82, 34.55], [-3.04, 9.4, 34.53], [-2.49, 8.29, 32.86], [-0.48, 7.94, 32.85], [0.21, 6.59, 31.55], [-3.04, 9.34, 31.06], [-4.59, 12.48, 52.64], [-2.65, 12.29, 53.17], [-0.66, 0.94, 51.37], [2.09, 6.49, 51.37], [2.65, 5.36, 49.67], [-2.67, 12.34, 49.68], [-2.13, 11.25, 48.0], [2.1, 6.46, 48.0], [2.65, 5.36, 46.32], [-2.68, 12.34, 46.32], [-2.13, 11.25, 44.64], [2.1, 6.46, 44.64], [2.65, 5.36, 42.95], [-2.68, 12.34, 42.95], [-0.66, 0.95, 41.27], [2.1, 6.46, 41.27], [2.65, 5.36, 39.59], [-2.68, 12.34, 39.58], [-2.13, 11.25, 37.9], [2.1, 6.46, 37.9], [2.65, 5.36, 36.22], [-2.68, 12.34, 36.22], [-2.13, 11.23, 34.54], [2.1, 6.46, 34.53], [2.66, 5.35, 32.87], [-2.69, 12.36, 32.85], [-2.03, 11.01, 31.52], [2.15, 6.42, 31.09], [0.56, 9.54, 52.64], [-1.18, 1.99, 53.17], [-2.87, 5.36, 51.37], [-0.12, 10.9, 51.37], [0.45, 9.77, 49.67], [-1.2, 2.04, 49.68], [-0.66, 0.95, 48.0], [-0.1, 10.87, 48.0], [0.44, 9.78, 46.32], [-1.21, 2.04, 46.32], [-0.66, 0.95, 44.64], [-0.1, 10.87, 44.64], [0.44, 9.78, 42.95], [-1.21, 2.04, 42.95], [-2.87, 5.36, 41.27], [-0.1, 10.87, 41.27], [0.44, 9.78, 39.59], [-1.21, 2.04, 39.58], [-0.66, 0.95, 37.9], [-0.1, 10.87, 37.9], [0.44, 9.78, 36.22], [-1.21, 2.04, 36.22], [-0.65, 0.94, 34.54], [-0.1, 10.87, 34.53], [0.46, 9.75, 32.88], [-1.21, 2.08, 32.86], [-0.54, 0.73, 31.56], [-0.08, 10.81, 31.14]], "largest_force_eV_per_A": 0.031}, "notes_on_the_results": {"warnings": ["The slab of PrN carries a field, by which its levels are put 0.16 eV higher at the interface than in its middle. The values are less sure for that.", "r²SCAN all but closes PrN's gap, so its edges are less sure.", "The joined cell has next to no gap in r²SCAN, so the offsets depend on how the states there are filled."]}, "run_times": ["structure search with the learned potential PET-MAD and D3 (248 atoms): 414 s on 16 vCPUs (Intel Xeon).", "r²SCAN+rVV10 potentials and edges of a bulk crystal in our DFT code, 2 runs (2 atoms): 4 s each on 16 vCPUs (AMD EPYC).", "HSE06 band edges of a bulk crystal in our DFT code (2 atoms): 28 s on 16 vCPUs (AMD EPYC).", "HSE06 band edges of a bulk crystal in our DFT code (2 atoms): 8 s on 16 vCPUs (Intel Xeon).", "r²SCAN+rVV10 relaxation of a slab in our DFT code, 3 runs (108 to 248 atoms): 147 to 1,228 s each on 16 vCPUs (Intel Xeon).", "r²SCAN+rVV10 single point of a slab in our DFT code, 3 runs (108 to 248 atoms): 138 to 704 s each on 16 vCPUs (Intel Xeon)."]}